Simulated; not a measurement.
{"film": "amorphous Ga–Zn oxide (Ga:Zn = 5:1)", "defect": "one added F", "series": "Added F atoms in amorphous Ga–Zn oxide (Ga:Zn = 5:1), from site to site", "method": "Plane-wave PAW DFT in our DFT code, at the one k-point (¼, ¼, ¼) and at the film's own fixed lattice. r²SCAN found the structures, with the middle of a smooth cutoff at 330 eV in the searches and then at 540 eV. HSE06, DD-PBE0 and HISS are single points at those structures, at 510 eV. DD-PBE0 has 1/ε∞ = 0.309 of exact exchange, by the film's calculated ε∞, and HISS is a double range-separated hybrid. An even number of electrons was relaxed without spin, and then tested for a lower magnetic state in r²SCAN, but not in the hybrids. \"HSE06, relaxed\" is no single point, but has each structure converged again in HSE06. At each charge DFT relaxed starting structures about the site. Where a first round of those gave a form of the wanted sort, with an even number of electrons, a learned potential proposed more. The lowest form of that sort was taken, which needn't be the lowest in the cell. Where hops were searched, it then settled, step by step, into any lower minimum that it reaches with its charge kept, either over less than 0.2 eV or, if that minimum is no hop away, by a way no higher than its lowest hop. The film wasn't annealed about it. Only the ion F⁻ was searched, between the film's atoms or in the place of an O that it pushes out. The first starts lay within about 3.5 Å of the chosen O, and were followed wherever they relaxed to. A hop moves the defect by over 1.5 Å, or changes which anions are bonded to each other. It keeps its charge all the way, and in r²SCAN has a barrier back of at least 0.15 eV. Ways on which the charge leaves for a band weren't aimed at, and don't count. A move of under 2.5 Å counts only if the ion both loses a metal and gains one. Changing places with an O was hardly searched. A hop may only cross the void that it's in, and leaving that can take several times as much, so the lowest doesn't show how mobile it is. A hop's barrier is r²SCAN's highest saddle over the start, with no zero-point energy or correction for images. Where it has several, those within 0.1 eV of that one were tested too, and some lower ones, as where its prefactor is large. Its rate adds the waiting time over any of them that lengthens the wait by a quarter or more in some method. An untested one may still be the slowest. A rate is along that one way, and counts no time in any minimum but the start. A hop's end may fall further. A single hop may be undone, so these aren't the activation energies of diffusion. Climbing-image nudged elastic bands (NEBs) ran towards the likeliest neighbouring minima. A saddle was sought at each hump, and any that converged was relaxed down both sides, until saddles, or NEBs with no hump, joined the two ends, or a few rounds had run. The lowest hops found are given, with each sort of end in turn. Rates are from harmonic transition-state theory with quantum modes and no thermal expansion, times Skodje and Truhlar's tunnelling factor for a parabolic barrier. A prefactor is one saddle's rate divided by exp(−barrier/kT), so it includes the zero-point energy, which the barrier leaves out. Every method's rate has r²SCAN's prefactor, in which any other mode within 15 cm⁻¹ of zero counts as 15. The modes are the whole cell's, at the lower cutoff. Structures and charges are r²SCAN's. A way that was still unjoined after a few rounds of NEBs was dropped, unless those put it under every joined hop, in which case more were run. In, Ga and Zn count as bonded to O, F or N within 2.65, 2.35 and 2.5 Å, and to Cl within 0.35 more. Two anions are bonded within 2.1 Å, or 2.3 with Cl. A metal's count of O leaves out an added O₂. Its bond to O is broken or made if it passes that length by 0.15 Å on both sides.", "film's_making": "The film is modelled by 8 cubic, periodic and stoichiometric cells of 174 atoms, with no surface and no hydrogen of their own. A learned potential cooled each from a melt, at 10 K/ps from 1,900 to 700 K, at no pressure. r²SCAN relaxed the cells to zero pressure, though a cube keeps a shear stress of about 1 GPa, and aged them: it put a vacancy (neutral, and +2) or a proton at each O, or a hydride beside each metal atom, relaxed, undid that and relaxed again, and kept any form that was over 0.04 eV lower with no O–O or metal–metal bond. A wider search can still find lower ones. A sputtered or ALD film isn't made so, and its structure may differ.", "known_errors": "At 14 sites of seven such defects in two compositions, r²SCAN's search was repeated with about twice the starts and paths. Two, of F and Cl in an O's place, found lower starts and hadn't ended. Of the others' 14 lowest barriers, eight stayed within 0.05 eV, and six fell, by 3 to 23%, so a lower hop is often missed. Converged again in cells four times as large, in r²SCAN at the lower cutoff, 13 barriers moved by 0.06 eV (root mean square; 4% of their mean), and one of them by about 20%. Another, which moves 26 atoms, didn't converge there. At the same structures, 94 r²SCAN barriers, none of them O₂'s, differed in VASP by 0.05 eV (root mean square; 4% of their mean), and the oxide ion's by 9%. Against the RPA at the same structures, 131 barriers of F, Cl, N₂ and the oxide ion differed by 8% in r²SCAN, 4% in HSE06, 5% in DD-PBE0 and 14% in HISS (root mean squares, over their mean of 1.3 eV). These defects' prefactors weren't tested, and nor was the harmonic approximation.", "lab_check": "We know of no measured barrier or rate that is surely this defect's, so these values are unchecked.", "cell": {"atoms": "Ga60 Zn12 O102", "side_Å": 12.78, "film's_density_g/cm³": 5.2}, "site": "cell 4, site 169, an O that was chosen at random, apart from its cell's others", "charges": [{"charge": "−1", "start": {"it_is": "a fluoride ion", "its_anions": [{"atom": "F", "its_metals_(and_how_many_O_each_has)": "Ga at 1.95 Å (4 O), Ga at 2.08 Å (4 O), Ga at 2.28 Å (4 O)", "Bader_charge_e": -0.81}]}, "search": "21 relaxations at neighbouring places, 20 NEBs and 20 saddles, some of which may be the same", "hops": [{"hop": "F moves to another place", "its_move_Å": 3.17, "its_metals": {"kept": "none", "lost": "Ga3", "gained": "Ga2"}, "saddles_on_the_way": 1, "film's_change": {"furthest_move": "F by 3.17 Å", "move_over_0.5_Å": "1 F and 5 O", "bonds_broken": "1 Ga–O", "bonds_made": "2 Ga–O"}, "saddle": {"its_unstable_mode_moves_most": "F", "its_anions": [{"atom": "F", "its_metals_(and_how_many_O_each_has)": "Ga at 1.89 Å (4 O), Ga at 2.11 Å (4 O)", "Bader_charge_e": -0.81}], "atoms_within_3.5_Å_of_the_moving_F_xyz": "F 0.00 0.00 0.00; Ga 1.00 -1.59 -0.16; Ga -0.31 0.18 -2.08; O -1.38 1.48 -1.10; O 1.50 -0.85 1.60; Ga 0.27 0.24 2.42; Ga -0.18 2.44 0.07; O -0.10 -1.62 -1.85; O -0.17 1.98 1.84; O 1.50 0.48 -2.43; O 1.64 2.49 -0.20; O -1.45 -0.30 2.81; Ga -2.96 1.23 -0.09; O 0.45 -3.18 0.50; O -2.10 -2.45 0.70; O 2.67 -1.80 -0.92", "imaginary_wavenumber_cm⁻¹": 93}, "end": {"it_is": "a fluoride ion", "its_anions": [{"atom": "F", "its_metals_(and_how_many_O_each_has)": "Ga at 1.96 Å (4 O), Ga at 2.07 Å (4 O)", "Bader_charge_e": -0.82}]}, "end_over_the_start_eV": {"r²SCAN": 0.63, "HSE06": 0.64, "DD-PBE0": 0.64, "HISS": 0.66, "HSE06, relaxed": 0.64}, "barrier_eV": {"r²SCAN": 0.89, "HSE06": 0.91, "DD-PBE0": 0.91, "HISS": 0.94, "HSE06, relaxed": 0.91}, "barrier's_range_across_methods": {"eV": 0.04, "percent_of_their_mean": 5}, "zero-point_change_eV": -0.02, "rates": {"100 °C": {"prefactor_THz": 9.6, "log10_of_the_rate_per_second": {"r²SCAN": 0.9, "HSE06": 0.8, "DD-PBE0": 0.7, "HISS": 0.3, "HSE06, relaxed": 0.7}, "range_in_decades": 0.6}, "250 °C": {"prefactor_THz": 9.7, "log10_of_the_rate_per_second": {"r²SCAN": 4.4, "HSE06": 4.3, "DD-PBE0": 4.2, "HISS": 4.0, "HSE06, relaxed": 4.2}, "range_in_decades": 0.4}, "400 °C": {"prefactor_THz": 9.8, "log10_of_the_rate_per_second": {"r²SCAN": 6.3, "HSE06": 6.2, "DD-PBE0": 6.2, "HISS": 6.0, "HSE06, relaxed": 6.2}, "range_in_decades": 0.3}}}, {"hop": "F moves to another place", "its_move_Å": 3.21, "its_metals": {"kept": "Ga", "lost": "Ga2", "gained": "GaZn"}, "saddles_on_the_way": 1, "film's_change": {"furthest_move": "F by 3.21 Å", "move_over_0.5_Å": "1 F, 2 O and 1 Ga", "bonds_broken": "1 Ga–O and 1 Zn–O", "bonds_made": "1 Ga–O and 1 Zn–O"}, "saddle": {"its_unstable_mode_moves_most": "F", "its_anions": [{"atom": "F", "its_metals_(and_how_many_O_each_has)": "Ga at 1.80 Å (3 O)", "Bader_charge_e": -0.79}], "atoms_within_3.5_Å_of_the_moving_F_xyz": "F 0.00 0.00 0.00; Ga -1.50 1.00 0.07; O 0.99 1.71 -1.52; O -0.25 -2.48 0.46; O -2.59 -0.47 0.14; Ga -1.70 -2.00 -0.50; O 0.46 -0.29 2.73; Ga -0.43 -1.76 2.15; O -1.12 2.39 1.22; Ga 2.03 0.39 2.09; O 1.77 -1.35 -2.09; Ga 1.72 0.42 -2.53; O 1.70 2.10 1.52; O -1.91 2.18 -1.35; Ga 1.91 2.58 -0.23; O 3.10 -0.60 0.99; Ga 2.89 -1.56 -0.61; O -1.75 -1.90 -2.33", "imaginary_wavenumber_cm⁻¹": 57}, "end": {"it_is": "a fluoride ion", "its_anions": [{"atom": "F", "its_metals_(and_how_many_O_each_has)": "Ga at 2.10 Å (4 O), Zn at 2.11 Å (4 O), Ga at 2.13 Å (4 O)", "Bader_charge_e": -0.81}]}, "end_over_the_start_eV": {"r²SCAN": 0.04, "HSE06": 0.09, "DD-PBE0": 0.12, "HISS": 0.15, "HSE06, relaxed": 0.09}, "barrier_eV": {"r²SCAN": 1.14, "HSE06": 1.13, "DD-PBE0": 1.14, "HISS": 1.16, "HSE06, relaxed": 1.13}, "barrier's_range_across_methods": {"eV": 0.03, "percent_of_their_mean": 3}, "zero-point_change_eV": -0.01, "rates": {"100 °C": {"prefactor_THz": 40.0, "log10_of_the_rate_per_second": {"r²SCAN": -1.8, "HSE06": -1.6, "DD-PBE0": -1.8, "HISS": -2.0, "HSE06, relaxed": -1.7}, "range_in_decades": 0.4}, "250 °C": {"prefactor_THz": 43.0, "log10_of_the_rate_per_second": {"r²SCAN": 2.6, "HSE06": 2.8, "DD-PBE0": 2.6, "HISS": 2.5, "HSE06, relaxed": 2.7}, "range_in_decades": 0.3}, "400 °C": {"prefactor_THz": 45.0, "log10_of_the_rate_per_second": {"r²SCAN": 5.1, "HSE06": 5.2, "DD-PBE0": 5.1, "HISS": 5.0, "HSE06, relaxed": 5.2}, "range_in_decades": 0.2}}}], "barriers_of_the_other_hops_that_were_found,_in_r²SCAN_at_the_lower_cutoff_eV": [1.32, 1.63, 1.75, 1.79, 2.43]}], "note_on_the_runs": "A run of rough relaxations has up to four, with the time of all and the steps of the longest.", "run_times": ["rough r²SCAN relaxations of a search, in our DFT code, 6 runs (175 atoms): 134 to 679 s each on 4 vCPUs (AMD EPYC).", "rough r²SCAN bands, with their saddles and descents, in our DFT code, 20 runs (175 atoms): 224 to 4,525 s each on 4 vCPUs (AMD EPYC, AMD EPYC 9755, Intel Xeon).", "r²SCAN saddle search and single point, in our DFT code, 2 runs (175 atoms): 262 to 275 s each on 8 vCPUs (AMD EPYC 9755).", "single points in HSE06, DD-PBE0, HISS, with the search for lower states, in our DFT code, 4 runs (175 atoms): 38 to 53 s each on one H100.", "HSE06 saddle search and single point, in our DFT code, 2 runs (175 atoms): 26 to 30 s each on one H100.", "r²SCAN relaxation and single point, in our DFT code, 2 runs (175 atoms): 221 to 263 s each on 8 vCPUs (AMD EPYC 9755, Intel Xeon 6975P-C).", "HSE06 relaxation and single point, in our DFT code, 2 runs (175 atoms): 22 to 25 s each on one H100.", "the whole cell's rough r²SCAN force constants, by finite differences, in our DFT code, 3 runs (175 atoms): 215 to 237 s each on one H100."]}